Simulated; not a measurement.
{"title": "P dissolved in NbAl₃, between its sites and at its vacancies", "series": ["Light impurities in NbAl₃, at Al vacancies", "Light impurities in NbAl₃, at Nb vacancies", "Light impurities in NbAl₃, between the sites", "P in intermetallic compounds, at vacancies", "P in intermetallic compounds, between the sites"], "method": "Plane-wave PAW DFT in VASP 6.6.1, in a neutral periodic cell of the ideal crystal, of fixed size, with no spin–orbit coupling. The supercells have no spin, though PBEsol tested the guest's main structures for a moment. The learned potentials PET-OMat-S 1.0 and PET-MAD-S 1.6 proposed structures and shaped the optimiser's steps, and give none of the values. r²SCAN relaxed them with quicker settings: a coarse 2×2×2 k-mesh, a smearing of 0.2 eV, a cutoff of 400 eV, and softer PAW datasets, some with fewer semicore shells. Those also gave the guest's force constants, by central differences with the host held still. Its final energies are single points at 500 eV, with the recommended or harder datasets, on a 5×5×4 mesh in the coarse mesh's density (Harris's energy), extrapolated from a smearing of 0.1 eV to none. For those each structure was given any symmetry that it had within 0.1 Å, and stretched to those datasets' lattice, which was relaxed at 800 eV. r²SCAN+rVV10, PBEsol and RPBE gave single points at those structures on the coarse mesh, stretched to each one's own lattice (for r²SCAN+rVV10 only to first order, by the pressure), and take r²SCAN's correction for the mesh and its force constants. Each relaxed its own gases and elements.", "search": "Each potential relaxed the guest from starts all over the crystal and within 2.8 Å of each vacancy, and shook the lowest forms. Forms with a neighbour of another element in the vacancy, and the guest at that neighbour's site, were also sought. r²SCAN screened the unlike low ones by single points, and relaxed the likeliest. A lower form can be missed, and the guest meets no other defect or guest. Twenty random cases were searched again, harder and from another seed but with the same potentials. They gave no lower interstitial, and one trap that was 0.04 eV lower. ", "definitions": "A solution energy is that of putting one guest atom in the crystal, in the lowest form found, and is positive where that costs energy. It's static unless it has the zero-point energies, of the guest and the gas alone. At a vacancy the guest may take the empty site or lie beside it, and the removed atom joins its own pure element (face-centred cubic Al; body-centred cubic Nb), so those energies are lower in a crystal that is poor in that element, and the sites are not for one equilibrium. A binding energy is that gained when an interstitial guest meets a vacancy that is already there. A solubility is the guests per host atom in equilibrium with 1 bar of each named gas, for an ideal gas and guests that don't meet. Above about −2 it only says how far the guest's activity must fall for the solution to be dilute, and any compound that the guest forms with the host would cap it. Values at a temperature count the guest's own harmonic vibrations and its equivalent places, but not the host's vibrations, expansion, melting or changes of phase, which can be worth a decade or two. A relaxation volume is the defect's swelling of the crystal at a fixed shape: the rise in the cell's pressure times its volume, over the bulk modulus for an even scaling of the perfect crystal. A free crystal's can differ much where the crystal is anisotropic or its atoms shift under pressure, and a small one even in sign. The strain energy is roughly what the even swelling would release, and hasn't been taken off.", "known_errors": "We found no sound measurement for this sort of guest and host, so these values are unchecked. In tests, a still finer mesh moved solution and binding energies by up to 0.07 eV (6%) in eight cases, harder datasets at 600 eV by up to 0.04 eV (1%) in six, and a self-consistent density moved five solution energies by up to 0.03 eV (1%). Seventeen metals' vacancies were within 3% of a second program's. The fine mesh's own correction can be 0.6 eV (20 to 60%), so the other methods, which borrow it, aren't wholly independent. The cell's size wasn't tested. Relaxation volumes come from the coarse mesh, and were up to 12% off for five interstitials, and probably about 20% for copper's vacancy, though one doubtful test gave 50%.", "host": {"name": "NbAl₃", "structure": "TiAl₃ type", "space_group": "I4/mmm (139)", "r²SCAN lattice constants, Å": [3.831, 3.831, 8.57], "r²SCAN bulk modulus, under a uniform stretch with no relaxation, GPa": 137, "supercell": "108 sites, about 12 Å or more from their images", "formation energy, eV per atom": {"r²SCAN": -0.48, "r²SCAN+rVV10": -0.48, "PBEsol": -0.42, "RPBE": -0.42}, "r²SCAN mean Bader charges, e": {"Nb": -0.7, "Al": 0.23}}, "forms": {"as an interstitial": {"solution energy, eV": {"from P₂ gas": {"static": {"r²SCAN": 3.19, "r²SCAN+rVV10": 3.03, "PBEsol": 2.72, "RPBE": 3.21}, "with zero-point energies": {"r²SCAN": 3.24, "r²SCAN+rVV10": 3.07, "PBEsol": 2.77, "RPBE": 3.26}}, "from PH₃, leaving H₂": {"static": {"r²SCAN": 4.17, "r²SCAN+rVV10": 4.0, "PBEsol": 3.79, "RPBE": 4.02}, "with zero-point energies": {"r²SCAN": 3.99, "r²SCAN+rVV10": 3.83, "PBEsol": 3.63, "RPBE": 3.86}}}, "agreement": "r²SCAN, r²SCAN+rVV10, PBEsol and RPBE put the static solution energy from P₂ gas from 2.72 to 3.21 eV, a spread of 15% of r²SCAN's value.", "log₁₀ of the solubility in this form": {"under P₂": {"100 °C": {"r²SCAN": -48.1, "r²SCAN+rVV10": -45.9, "PBEsol": -41.8, "RPBE": -48.4}, "400 °C": {"r²SCAN": -28.7, "r²SCAN+rVV10": -27.5, "PBEsol": -25.2, "RPBE": -28.9}, "800 °C": {"r²SCAN": -19.6, "r²SCAN+rVV10": -18.8, "PBEsol": -17.4, "RPBE": -19.7}}, "under PH₃ and H₂": {"100 °C": {"r²SCAN": -54.4, "r²SCAN+rVV10": -52.2, "PBEsol": -49.5, "RPBE": -52.6}, "400 °C": {"r²SCAN": -29.8, "r²SCAN+rVV10": -28.5, "PBEsol": -27.0, "RPBE": -28.7}, "800 °C": {"r²SCAN": -18.2, "r²SCAN+rVV10": -17.4, "PBEsol": -16.5, "RPBE": -17.6}}}, "r²SCAN's lowest form": {"form": "The guest lies 1.24 Å from the nearest site, which is one of Al. Site with no atom of its own within 0.7 Å: Al (1.2 Å from the guest). An atom of Al (2.1 Å from the guest) lies off the sites, or shares one.", "guest's nearest atoms' distances, Å": {"Al": [2.15, 2.32, 2.33, 2.33, 2.74], "Nb": [2.6, 2.73, 2.73]}, "guest's Bader charge, e": -2.62, "guest's Bader volume, Å³": 22.4, "quanta of the guest's vibrations, meV": [41, 44, 52], "relaxation volume, Å³": 19.8, "strain energy of the fixed cell, eV": 0.1, "atoms around the guest (x y z from it, Å)": "Al -2.12 0.00 0.33; Al 0.91 0.00 -2.13; Al 0.88 2.12 0.41; Al 0.88 -2.12 0.41; Nb 0.74 0.00 2.49; Nb -1.16 1.83 -1.66; Nb -1.16 -1.83 -1.66; Al 2.71 0.00 0.35; Al -1.23 1.91 2.54; Al -1.23 -1.91 2.54"}}, "at the Al vacancy": {"site": "Al has 2 kinds of site, and its lowest vacancy found is on the Wyckoff site 2b alone, and on the site 4d with the guest, so the binding energy includes that move.", "lone vacancy's formation energy, eV": {"r²SCAN": 2.44, "r²SCAN+rVV10": 2.51, "PBEsol": 2.31, "RPBE": 2.07}, "solution energy, with the making of the vacancy, eV": {"from P₂ gas": {"static": {"r²SCAN": -0.21, "r²SCAN+rVV10": -0.42, "PBEsol": -0.65, "RPBE": 0.1}, "with zero-point energies": {"r²SCAN": -0.19, "r²SCAN+rVV10": -0.4, "PBEsol": -0.63, "RPBE": 0.12}}, "from PH₃, leaving H₂": {"static": {"r²SCAN": 0.77, "r²SCAN+rVV10": 0.56, "PBEsol": 0.42, "RPBE": 0.91}, "with zero-point energies": {"r²SCAN": 0.57, "r²SCAN+rVV10": 0.36, "PBEsol": 0.23, "RPBE": 0.72}}}, "binding energy, eV": {"static": {"r²SCAN": 5.85, "r²SCAN+rVV10": 5.95, "PBEsol": 5.68, "RPBE": 5.18}, "with zero-point energies": {"r²SCAN": 5.87, "r²SCAN+rVV10": 5.98, "PBEsol": 5.71, "RPBE": 5.21}}, "agreement": "r²SCAN, r²SCAN+rVV10, PBEsol and RPBE put the static binding energy from 5.18 to 5.95 eV, a spread of 13% of r²SCAN's value.", "log₁₀ of the vacancies per host atom that would trap half of the guests": {"100 °C": {"r²SCAN": -79.6, "r²SCAN+rVV10": -81.1, "PBEsol": -77.4, "RPBE": -70.6}, "400 °C": {"r²SCAN": -44.4, "r²SCAN+rVV10": -45.2, "PBEsol": -43.2, "RPBE": -39.4}, "800 °C": {"r²SCAN": -28.1, "r²SCAN+rVV10": -28.6, "PBEsol": -27.3, "RPBE": -24.9}}, "in r²SCAN": {"form": "The guest is on a site of Al, 0.0 Å from its centre.", "guest's nearest atoms' distances, Å": {"Al": [2.71, 2.71, 2.71, 2.71, 2.98, 2.98, 2.98, 2.98], "Nb": [2.79, 2.79, 2.79, 2.79]}, "guest's Bader charge, e": -1.62, "guest's Bader volume, Å³": 21.6, "quanta of the guest's vibrations, meV": [28, 29, 29], "relaxation volume, Å³": -4.4, "strain energy of the fixed cell, eV": 0.0, "atoms around the guest (x y z from it, Å)": "Al -1.91 -1.91 0.00; Al -1.91 1.91 0.00; Al 1.91 -1.91 0.00; Al 1.91 1.91 0.00; Nb 0.00 1.86 2.09; Nb 0.00 -1.86 2.09; Nb 1.86 0.00 -2.09; Nb -1.86 0.00 -2.09; Al -1.96 0.00 2.25; Al 1.96 0.00 2.25; Al 0.00 -1.96 -2.25; Al 0.00 1.96 -2.25"}}, "at the Nb vacancy": {"lone vacancy's formation energy, eV": {"r²SCAN": 2.8, "r²SCAN+rVV10": 2.84, "PBEsol": 2.49, "RPBE": 2.37}, "solution energy, with the making of the vacancy, eV": {"from P₂ gas": {"static": {"r²SCAN": 2.27, "r²SCAN+rVV10": 2.09, "PBEsol": 1.49, "RPBE": 1.99}, "with zero-point energies": {"r²SCAN": 2.29, "r²SCAN+rVV10": 2.12, "PBEsol": 1.52, "RPBE": 2.02}}, "from PH₃, leaving H₂": {"static": {"r²SCAN": 3.24, "r²SCAN+rVV10": 3.07, "PBEsol": 2.56, "RPBE": 2.8}, "with zero-point energies": {"r²SCAN": 3.05, "r²SCAN+rVV10": 2.88, "PBEsol": 2.38, "RPBE": 2.62}}}, "binding energy, eV": {"static": {"r²SCAN": 3.72, "r²SCAN+rVV10": 3.78, "PBEsol": 3.73, "RPBE": 3.58}, "with zero-point energies": {"r²SCAN": 3.74, "r²SCAN+rVV10": 3.8, "PBEsol": 3.74, "RPBE": 3.6}}, "agreement": "r²SCAN, r²SCAN+rVV10, PBEsol and RPBE put the static binding energy from 3.58 to 3.78 eV, a spread of 5% of r²SCAN's value.", "log₁₀ of the vacancies per host atom that would trap half of the guests": {"100 °C": {"r²SCAN": -50.7, "r²SCAN+rVV10": -51.5, "PBEsol": -50.7, "RPBE": -48.8}, "400 °C": {"r²SCAN": -28.2, "r²SCAN+rVV10": -28.7, "PBEsol": -28.3, "RPBE": -27.2}, "800 °C": {"r²SCAN": -17.8, "r²SCAN+rVV10": -18.1, "PBEsol": -17.8, "RPBE": -17.2}}, "in r²SCAN": {"form": "The guest lies 0.9 Å from the nearest site, which is one of Nb. Site with no atom of its own within 0.7 Å: Nb (0.9 Å from the guest).", "guest's nearest atoms' distances, Å": {"Al": [2.4, 2.4, 2.4, 2.4, 2.72, 2.72, 2.72, 2.72]}, "guest's Bader charge, e": -2.76, "guest's Bader volume, Å³": 26.1, "quanta of the guest's vibrations, meV": [34, 34, 38], "relaxation volume, Å³": 5.5, "strain energy of the fixed cell, eV": 0.01, "atoms around the guest (x y z from it, Å)": "Al -2.01 0.00 1.32; Al 2.01 0.00 1.32; Al 0.00 -2.01 1.32; Al 0.00 2.01 1.32; Al -1.81 -1.81 -0.91; Al -1.81 1.81 -0.91; Al 1.81 -1.81 -0.91; Al 1.81 1.81 -0.91; Al 0.00 0.00 3.42"}}}, "run_times": ["a perfect crystal, relaxed in r²SCAN in VASP, 4 runs (1 to 4 atoms): 50 to 892 s each on 32 vCPUs (AMD EPYC).", "a perfect crystal, relaxed in PBEsol in VASP, 3 runs (1 to 4 atoms): 27 to 309 s each on 32 vCPUs (AMD EPYC).", "a perfect crystal, relaxed in RPBE in VASP, 3 runs (1 to 4 atoms): 27 to 471 s each on 32 vCPUs (AMD EPYC, Intel Xeon).", "a perfect crystal, relaxed in r²SCAN+rVV10 in VASP, 3 runs (1 to 4 atoms): 52 to 593 s each on 32 vCPUs (AMD EPYC).", "a reference gas, relaxed in r²SCAN in VASP, with its vibrations, 3 runs (2 to 4 atoms): 186 to 377 s each on 16 vCPUs (AMD EPYC).", "a reference gas, relaxed in PBEsol in VASP, with its vibrations, 3 runs (2 to 4 atoms): 65 to 195 s each on 16 vCPUs (AMD EPYC, Intel Xeon).", "a reference gas, relaxed in RPBE in VASP, with its vibrations, 3 runs (2 to 4 atoms): 90 to 153 s each on 16 vCPUs (AMD EPYC).", "a reference gas, relaxed in r²SCAN+rVV10 in VASP, with its vibrations, 3 runs (2 to 4 atoms): 446 to 859 s each on 16 vCPUs (AMD EPYC).", "single points in r²SCAN and r²SCAN+rVV10 in VASP, with Bader charges by critic2, and r²SCAN's levels on the fine mesh, 8 runs (107 to 109 atoms): 1,783 to 6,046 s each on 32 vCPUs (AMD EPYC, Intel Xeon).", "a PBEsol single point in VASP, on the coarse mesh, 8 runs (107 to 109 atoms): 289 to 642 s each on 16 vCPUs (AMD EPYC, Intel Xeon).", "a RPBE single point in VASP, on the coarse mesh, 8 runs (107 to 109 atoms): 385 to 787 s each on 16 vCPUs (AMD EPYC, Intel Xeon).", "a search for forms and paths with the learned potential PET-OMat-S 1.0, which only proposes structures (109 atoms): 544 s on 8 vCPUs (Intel Xeon).", "a search for forms and paths with the learned potential PET-MAD-S 1.6, which only proposes structures (109 atoms): 1,600 s on 8 vCPUs (AMD EPYC).", "the choice of the next runs, with any further paths from the learned potential PET-OMat-S 1.0, 9 runs: 3 to 216 s each on 4 vCPUs (AMD EPYC, Intel Xeon).", "a r²SCAN single point in VASP, to screen a proposed structure, 42 runs (107 to 109 atoms): 194 to 1,610 s each on 16 vCPUs (AMD EPYC, Intel Xeon).", "a r²SCAN relaxation in VASP, with the guest's force constants, 8 runs (108 to 109 atoms): 1,311 to 3,834 s each on 32 vCPUs (AMD EPYC, Intel Xeon).", "a r²SCAN search for a saddle in VASP, with the guest's force constants and a descent to its ends, 6 runs (109 atoms): 1,412 to 9,831 s each on 32 vCPUs (AMD EPYC, Intel Xeon).", "a r²SCAN search for a saddle in VASP, from an elastic band, with the guest's force constants and a descent to its ends, 3 runs (109 atoms): 4,069 to 17,843 s each on 32 vCPUs (AMD EPYC, Intel Xeon).", "PBEsol single points in VASP, with and without spin, 4 runs (108 to 109 atoms): 748 to 1,308 s each on 16 vCPUs (AMD EPYC, Intel Xeon).", "a search for single sites' forms with the learned potential PET-MAD-S 1.6, which only proposes structures, 2 runs (107 atoms): 282 to 383 s each on 4 vCPUs (Intel Xeon).", "a search for single sites' forms with the learned potential PET-OMat-S 1.0, which only proposes structures, 2 runs (107 atoms): 157 to 212 s each on 4 vCPUs (Intel Xeon).", "a r²SCAN relaxation in VASP, 2 runs (107 atoms): 784 to 1,530 s each on 32 vCPUs (AMD EPYC, Intel Xeon).", "a search for the guest's forms at a vacancy with the learned potential PET-OMat-S 1.0, which only proposes structures, 4 runs (108 atoms): 91 to 181 s each on 8 vCPUs (AMD EPYC, Intel Xeon).", "a search for the guest's forms at a vacancy with the learned potential PET-MAD-S 1.6, which only proposes structures, 2 runs (108 atoms): 147 to 268 s each on 8 vCPUs (Intel Xeon)."]}